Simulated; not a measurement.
{"property": "how strain changes a point defect's energies", "host": "monoclinic ZrO2", "formula": "ZrO2", "defect": "C on a site of O paired with La on a site of Zr", "symbol": "C_O–La_Zr", "method": "Plane-wave PAW DFT, in a supercell of 144 sites with one k-point away from Γ, Gaussian smearing of 0.01 eV and no symmetry, at 0 K and without vibrations, dispersion or spin–orbit coupling. Each charge starts from its own lowest site, structure and spin, which a search of many sites, rebonded shapes and random moves had found in r²SCAN and HSE06, without strain and with an older build. HSE06 relaxed the atoms to 0.005 eV/Å without strain, and to 0.01 at each strain of the series. DD-r²SCAN and r²SCAN each moved the atoms again, without strain. Each method has its own lattice and elastic constants, and its cutoff's middle is 510 eV in HSE06, 570 eV in DD-r²SCAN and 570 eV in r²SCAN. DD-r²SCAN is a dielectric-dependent global hybrid on r²SCAN, whose 20.6% of exact exchange is the inverse of r²SCAN's optical permittivity. Each relaxed cell was searched for lower electronic states, with an open shell's net spin held. A strained one starts from the unstrained structure and magnetic order, so another form may come lower under strain. Dipoles come from the stress less the perfect supercell's, averaged over the defect's own symmetry. Charged formation energies have Kumagai and Oba's correction, with r²SCAN's static permittivity and its slope in the strain. Their dipoles take the band edge's own slope, in place of the program's estimated offset.", "known_error": "Against measurements, and as a share of their mean size, HSE06 missed the volumes of 12 dopants in Si, Ge, GaAs and diamond by 20% on average, the pressure shifts of 16 levels in Si, Ge, GaAs and InP by 19%, and the traceless dipoles of 6 defects in Si and diamond by 26%, with every clear sign right. Most of those levels' shifts are largely the band's own. No other host was checked, and so no oxide or nitride.", "definitions": "Strain and stress are positive in tension. The conventional cell's a lies along x and its b in the plane of x and y, and tensors are listed as xx, yy, zz, yz, xz and xy. The elastic dipole is minus the formation energy's slope in the strain, with the atoms' chemical potentials fixed. The relaxation volume is that energy's slope in the pressure, where 1 Å³ is 6.24 meV/GPa. It's the crystal's change of volume at a fixed number of sites. An atom's listed neighbours are only its nearest, and may leave out bonds that are over about a tenth longer. A charged defect's values depend on where its electrons go, and have the Fermi level tied to the valence band's top unless they name the conduction band. Where a strain splits either edge, dipoles and slopes take its mean, while the series takes the highest valence state and the lowest conduction one. Under biaxial strain the crystal is a film on the named plane with a free face, and under uniaxial stress a bar along the named direction with free sides, both by linear elasticity. The values hold only for the printed form and its copies under the host's symmetry. Any form on an unlike site or along an unlike bond wasn't strained, though it can lie close in energy and have slopes of the other sign.", "notes": ["By the search it can also take the charge -3 and +5, at which it wasn't strained.", "All the methods share a supercell and k-point that needn't have the host's symmetry. Where an unpaired electron has nearly equal orbitals to choose from, that can pick one or turn the dipole.", "At a biaxial strain of -2% in HSE06, the charge +3 may have changed its form, as an atom moved 0.37 Å.", "At a biaxial strain of -2% in HSE06, the charge 0 may have changed its form, as an atom moved 0.33 Å.", "At a biaxial strain of -2% in HSE06, the charge -1 may have changed its form, as an atom moved 0.32 Å."], "host_crystal": {"space_group": "P2_1/c", "a_b_c_Å": {"HSE06": [5.15, 5.197, 5.323], "DD-r²SCAN": [5.135, 5.199, 5.305], "r²SCAN": [5.153, 5.225, 5.33]}, "β_in_HSE06_degrees": 99.6, "volume_per_atom_Å3": {"HSE06": 11.71, "DD-r²SCAN": 11.65, "r²SCAN": 11.8}, "bulk_modulus_GPa": {"HSE06": 203, "DD-r²SCAN": 185, "r²SCAN": 176}, "elastic_constants_in_HSE06_GPa": {"C11": 344, "C12": 177, "C13": 107, "C15": 45, "C22": 393, "C23": 170, "C25": -6, "C33": 293, "C35": 1, "C44": 87, "C46": -10, "C55": 92, "C66": 130}, "band_gap_eV": {"HSE06": 5.3, "DD-r²SCAN": 6.02, "r²SCAN": 4.15}, "gap_under_pressure_meV_per_GPa": {"HSE06": -3.6, "DD-r²SCAN": 1.9, "r²SCAN": 0.8}, "dipole_to_add_per_unit_charge_for_the_conduction_band_in_HSE06_eV": [0.1, 3.7, -3.5, 0.0, -2.1, 0.0]}, "states": [{"charge": 3, "net_spin_μB": 0, "structure_in_HSE06": {"point_group_within_0.1_Å": "1", "in_words": "One La has 6 O at 2.22 to 2.46 Å and 1 C at 3.10 Å, and lies 0.20 Å from a site of Zr, which in the perfect crystal has 7 neighbours at a mean 2.15 Å. One C lies between the sites, with 2 O at 1.30 Å. A site of O, which in the perfect crystal has 3 neighbours at a mean 2.08 Å, is empty, with 1 La at 2.12 Å and 2 Zr at 2.25 to 2.36 Å from its middle. The host's other largest moves are O by 0.64 Å, O by 0.37 Å, O by 0.36 Å and Zr by 0.36 Å.", "nearest_atoms_Å": ["La 0.86 1.30 0.32", "C -0.60 -0.95 -1.23", "O -0.47 -1.86 -2.14", "O -0.07 0.16 -1.65", "O -1.14 2.15 -0.11", "O 1.72 2.74 1.80", "Zr -2.16 -1.54 0.58", "O 2.11 2.78 -1.00", "O 1.94 -0.01 1.95", "Zr 0.55 -1.13 3.03", "O 2.54 -0.01 -0.89", "Zr 1.69 -1.05 -2.50"]}, "Bader_charges_and_volumes_in_HSE06": "La +2.19 e and 18.1 Å³; C +1.17 e and 7.9 Å³; the perfect host's O -1.36 e and 12.7 Å³; the perfect host's Zr +2.73 e and 9.8 Å³", "elastic_dipole_eV": {"HSE06": [17.7, 28.5, 17.4, 0.2, 10.0, -0.5], "DD-r²SCAN": [15.2, 28.2, 11.7, 0.3, 11.2, -0.6], "r²SCAN": [14.9, 26.9, 11.5, 0.3, 10.5, -0.7]}, "relaxation_volume_Å3": {"HSE06": 13.5, "DD-r²SCAN": 8.7, "r²SCAN": 9.4}, "relaxation_volume_with_the_Fermi_level_at_the_conduction_band_Å3": {"HSE06": 11.7, "DD-r²SCAN": 9.7, "r²SCAN": 9.7}, "slopes_of_the_formation_energy": {"meV_per_%_of_biaxial_strain": {"(0 0 1)": {"HSE06": -255, "DD-r²SCAN": -276, "r²SCAN": -264}}, "meV_per_%_of_strain_under_uniaxial_stress": {"[1 0 0]": {"HSE06": 11, "DD-r²SCAN": 37, "r²SCAN": 30}}}}, {"charge": 0, "net_spin_μB": 1, "structure_in_HSE06": {"point_group_within_0.04_Å": "1", "in_words": "One C has 1 O at 1.38 Å and 2 Zr at 2.14 to 2.17 Å, and lies 0.85 Å from a site of O, which in the perfect crystal has 4 neighbours at a mean 2.21 Å. One La has 6 O at 2.25 to 2.45 Å and 1 C at 2.56 Å, and lies 0.22 Å from a site of Zr, which in the perfect crystal has 7 neighbours at a mean 2.15 Å. The host's other largest moves are Zr by 0.36 Å, Zr by 0.35 Å and O by 0.33 Å. The largest moments, in μB, are 0.44 on C and 0.20 on O.", "nearest_atoms_Å": ["La 0.70 0.73 0.78", "C -0.71 -0.73 -0.78", "O -1.94 -1.03 -1.34", "Zr -1.66 -1.90 0.75", "Zr -1.01 0.70 -2.38", "O 2.61 -0.32 1.35", "O 1.98 2.52 0.12", "O -0.94 2.05 1.96", "O -0.51 -0.80 2.25", "O 1.54 1.59 2.90", "O -0.43 2.11 -0.90"]}, "Bader_charges_and_volumes_in_HSE06": "C -0.53 e and 11.5 Å³; La +2.16 e and 17.0 Å³", "elastic_dipole_eV": {"HSE06": [21.6, 25.9, 26.8, -4.9, 0.9, 4.1], "DD-r²SCAN": [20.6, 27.3, 23.8, -5.3, 1.7, 4.1], "r²SCAN": [19.5, 26.1, 22.1, -5.0, 1.7, 3.9]}, "relaxation_volume_Å3": {"HSE06": 19.3, "DD-r²SCAN": 19.0, "r²SCAN": 18.8}, "slopes_of_the_formation_energy": {"meV_per_%_of_biaxial_strain": {"(0 0 1)": {"HSE06": -216, "DD-r²SCAN": -232, "r²SCAN": -227}}, "meV_per_%_of_strain_under_uniaxial_stress": {"[1 0 0]": {"HSE06": -72, "DD-r²SCAN": -69, "r²SCAN": -64}}}}, {"charge": -1, "net_spin_μB": 0, "structure_in_HSE06": {"point_group_within_0.1_Å": "1", "in_words": "One C has 1 O at 1.52 Å, 2 Zr at 2.09 to 2.12 Å and 1 Zr at 2.37 Å, and lies 0.75 Å from a site of O, which in the perfect crystal has 4 neighbours at a mean 2.21 Å. One La has 6 O at 2.26 to 2.46 Å and 1 C at 2.47 Å, and lies 0.25 Å from a site of Zr, which in the perfect crystal has 7 neighbours at a mean 2.15 Å. The host's other largest moves are O by 0.39 Å.", "nearest_atoms_Å": ["La 0.64 0.73 0.76", "C -0.66 -0.73 -0.76", "O -1.95 -1.17 -1.42", "Zr -1.68 -1.82 0.70", "Zr -1.08 0.67 -2.30", "O 2.56 -0.31 1.35", "O 1.93 2.53 0.12", "Zr 1.02 -2.12 -1.71", "O -0.56 -0.78 2.26", "O -1.00 2.06 1.96", "O -0.48 2.15 -0.90", "O 1.48 1.58 2.91"]}, "Bader_charges_and_volumes_in_HSE06": "C -1.02 e and 12.3 Å³; La +2.13 e and 16.9 Å³", "elastic_dipole_eV": {"HSE06": [20.9, 27.6, 21.1, -3.4, 0.2, 2.5], "DD-r²SCAN": [20.8, 28.6, 19.7, -3.8, 0.8, 2.4], "r²SCAN": [19.8, 27.2, 18.6, -3.5, 0.8, 2.2]}, "relaxation_volume_Å3": {"HSE06": 17.2, "DD-r²SCAN": 17.3, "r²SCAN": 17.4}, "relaxation_volume_with_the_Fermi_level_at_the_conduction_band_Å3": {"HSE06": 17.8, "DD-r²SCAN": 17.0, "r²SCAN": 17.2}, "slopes_of_the_formation_energy": {"meV_per_%_of_biaxial_strain": {"(0 0 1)": {"HSE06": -284, "DD-r²SCAN": -291, "r²SCAN": -279}}, "meV_per_%_of_strain_under_uniaxial_stress": {"[1 0 0]": {"HSE06": -69, "DD-r²SCAN": -71, "r²SCAN": -68}}}}], "levels": [{"transition": "(+3/0)", "notes": ["These charges' lowest forms are different centres, on unlike sites, along unlike axes or with their parts exchanged. So this level and its shifts hold only if the defect can move from one to the other."], "above_the_valence_band_eV": {"HSE06": 3.03, "DD-r²SCAN": 3.38, "r²SCAN": 2.24}, "growth_of_its_distance_from_the_valence_band_meV_per_GPa": {"HSE06": 12, "DD-r²SCAN": 21, "r²SCAN": 20}, "growth_of_its_distance_from_the_conduction_band_meV_per_GPa": {"HSE06": -16, "DD-r²SCAN": -19, "r²SCAN": -19}}, {"transition": "(0/-1)", "above_the_valence_band_eV": {"HSE06": 3.28, "DD-r²SCAN": 3.69, "r²SCAN": 2.53}, "growth_of_its_distance_from_the_valence_band_meV_per_GPa": {"HSE06": -13, "DD-r²SCAN": -11, "r²SCAN": -9}, "growth_of_its_distance_from_the_conduction_band_meV_per_GPa": {"HSE06": 9, "DD-r²SCAN": 13, "r²SCAN": 10}}], "agreement_of_the_methods": "Each of the defect's volumes and slopes has 3 methods. Of the 15 that aren't close to zero, they agree on every sign, and their range is a median 11% of the largest size. They agree on the order of the charges' volumes.", "series_in_HSE06": {"hydrostatic_pressure": {"volume_change_%": [-1.5, 0.0, 1.5], "pressure_GPa": [2.91, 0.0, -3.05], "band_gap_eV": [5.294, 5.296, 5.311], "charge_+3": {"change_in_formation_energy_meV": [205, 0, -287], "the_same_at_the_conduction_band_meV": [199, 0, -243], "mean_distance_from_La_to_its_6_nearest_O_Å": [2.334, 2.341, 2.35], "mean_distance_from_C_to_its_2_nearest_O_Å": [1.298, 1.298, 1.299]}, "charge_0": {"change_in_formation_energy_meV": [340, 0, -372], "mean_distance_from_C_to_its_1_nearest_O_Å": [1.379, 1.38, 1.381], "mean_distance_from_La_to_its_6_nearest_O_Å": [2.375, 2.383, 2.395]}, "charge_-1": {"change_in_formation_energy_meV": [316, 0, -330], "mean_distance_from_C_to_its_1_nearest_O_Å": [1.516, 1.517, 1.518], "mean_distance_from_La_to_its_6_nearest_O_Å": [2.385, 2.394, 2.406]}, "(+3/0)_between_different_centres_above_the_valence_band_eV": [3.076, 3.031, 3.003], "(0/-1)_above_the_valence_band_eV": [3.253, 3.277, 3.319]}, "biaxial_strain_on_(0 0 1)": {"strain_%": [-2.0, -1.0, 0.0, 1.0, 2.0], "stress_GPa": [-8.19, -4.09, 0.0, 3.97, 7.74], "volume_change_per_unit_strain": 1.05, "band_gap_eV": [5.553, 5.396, 5.296, 5.226, 5.17], "rise_of_the_valence_top_beyond_its_mean_slope_meV": [-42, -12, 0, -10, -36], "charge_+3": {"change_in_formation_energy_meV": [325, 211, 0, -287, -638], "the_same_at_the_conduction_band_meV": [1096, 510, 0, -497, -1016], "mean_distance_from_La_to_its_6_nearest_O_Å": [2.351, 2.338, 2.341, 2.346, 2.351], "mean_distance_from_C_to_its_2_nearest_O_Å": [1.298, 1.298, 1.298, 1.298, 1.298]}, "charge_0": {"change_in_formation_energy_meV": [212, 165, 0, -236, -492], "mean_distance_from_C_to_its_1_nearest_O_Å": [1.383, 1.381, 1.38, 1.379, 1.378], "mean_distance_from_La_to_its_6_nearest_O_Å": [2.385, 2.383, 2.383, 2.39, 2.399]}, "charge_-1": {"change_in_formation_energy_meV": [457, 264, 0, -283, -562], "mean_distance_from_C_to_its_1_nearest_O_Å": [1.505, 1.512, 1.517, 1.518, 1.515], "mean_distance_from_La_to_its_6_nearest_O_Å": [2.396, 2.393, 2.394, 2.401, 2.41]}, "(+3/0)_between_different_centres_above_the_valence_band_eV": [2.993, 3.016, 3.031, 3.048, 3.08], "(0/-1)_above_the_valence_band_eV": [3.522, 3.375, 3.277, 3.229, 3.207]}, "uniaxial_stress_along_[1 0 0]": {"strain_%": [-1.0, 0.0, 1.0], "stress_GPa": [-2.3, 0.0, 2.43], "volume_change_per_unit_strain": 0.47, "band_gap_eV": [5.296, 5.296, 5.285], "charge_+3": {"change_in_formation_energy_meV": [-21, 0, -1], "the_same_at_the_conduction_band_meV": [-21, 0, -34], "mean_distance_from_La_to_its_6_nearest_O_Å": [2.34, 2.341, 2.342], "mean_distance_from_C_to_its_2_nearest_O_Å": [1.299, 1.298, 1.298]}, "charge_0": {"change_in_formation_energy_meV": [64, 0, -78], "mean_distance_from_C_to_its_1_nearest_O_Å": [1.38, 1.38, 1.38], "mean_distance_from_La_to_its_6_nearest_O_Å": [2.382, 2.383, 2.386]}, "charge_-1": {"change_in_formation_energy_meV": [64, 0, -73], "mean_distance_from_C_to_its_1_nearest_O_Å": [1.516, 1.517, 1.517], "mean_distance_from_La_to_its_6_nearest_O_Å": [2.392, 2.394, 2.397]}, "(+3/0)_between_different_centres_above_the_valence_band_eV": [3.059, 3.031, 3.005], "(0/-1)_above_the_valence_band_eV": [3.277, 3.277, 3.282]}}, "run_times": ["HSE06 relaxation and search for lower states of the perfect supercell, in the DFT code (144 atoms): 37 s on one H200.", "HSE06 relaxation and search for lower states, in the DFT code, 4 runs (144 atoms): 38 to 62 s each on one H100.", "HSE06 relaxations and searches for lower states under strain of the perfect supercell, in the DFT code, 2 runs (144 atoms): 54 to 107 s each on one H100.", "HSE06 relaxations and searches for lower states under strain of the perfect supercell, in the DFT code (144 atoms): 51 s on one H200.", "HSE06 relaxations and searches for lower states under strain, in the DFT code, 3 runs (144 atoms): 218 to 263 s each on one H100.", "DD-r²SCAN relaxation and search for lower states of the perfect supercell, in the DFT code (144 atoms): 49 s on one H200.", "DD-r²SCAN relaxation and search for lower states, in the DFT code, 3 runs (144 atoms): 48 to 57 s each on one H100.", "r²SCAN relaxation and search for lower states of the perfect supercell, in the DFT code (144 atoms): 147 s on 8 vCPUs (AMD EPYC).", "r²SCAN relaxation and search for lower states, in the DFT code, 3 runs (144 atoms): 294 to 485 s each on 8 vCPUs (AMD EPYC 9755)."]}